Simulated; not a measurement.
{"step": "SiI2* → SiI* + I*", "face": "CoSi(100)", "method": "r²SCAN+rVV10 single points in two plane-wave PAW programs, our DFT code and VASP 6.6.1 (at 600 eV, mostly on its GW or hard potentials, with real-space projectors and from a rough start in RPBE), on a saddle and the minima on its two sides, as rev-vdW-DF2 made them from a learned potential's path. They share the slab of 96 atoms, the k-mesh and the smearing. Both values are without spin, so that they can be compared. rev-vdW-DF2 found no moment at the saddle, though r²SCAN may have a lower, magnetic state. The minima needn't be the lowest states of the reactants and products, and a star marks what is adsorbed. This tests the programs, and says nothing of the functional's own error.", "bonded": {"before": "I to 1 Co; Si to 2 Co and 2 Si; I to 1 Co and 1 Si", "top": "I to 1 Co (×2); Si to 2 Co and 3 Si", "after": "I to 1 Co; Si to 2 Co and 3 Si; I to 1 Co and 1 Si"}, "top_above_the_minimum_before_it_eV": {"our DFT code": 0.264, "VASP": 0.254, "difference": "0.010 eV, 3.9% of their mean size"}, "top_above_the_minimum_after_it_eV": {"our DFT code": 0.082, "VASP": 0.081, "difference": "0.001 eV, of values near zero"}, "run_times": ["r²SCAN+rVV10 single point on a slab in our DFT code, with a search for lower electronic states, 3 runs (99 atoms): 192 to 380 s each on 16 vCPUs (AMD EPYC)."]}